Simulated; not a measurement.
{"title": "Ar dissolved in OsAl, between its sites and at its vacancies", "series": ["Ar in intermetallic compounds, at vacancies", "Ar in intermetallic compounds, between the sites", "Light impurities in OsAl, at Al vacancies", "Light impurities in OsAl, at Os vacancies", "Light impurities in OsAl, between the sites"], "method": "Plane-wave PAW DFT in VASP 6.6.1, in a neutral periodic cell of the ideal crystal, of fixed size, with no spin–orbit coupling. The supercells have no spin, though PBEsol tested the guest's main structures for a moment. The learned potentials PET-MAD-S 1.6 and PET-OMat-S 1.0 proposed structures and shaped the optimiser's steps, and give none of the values. r²SCAN relaxed them with quicker settings: a coarse 2×2×2 k-mesh, a smearing of 0.2 eV, a cutoff of 400 eV, and softer PAW datasets, some with fewer semicore shells. Those also gave the guest's force constants, by central differences with the host held still. Its final energies are single points at 500 eV, with the recommended or harder datasets, on a 5×5×5 mesh in the coarse mesh's density (Harris's energy), extrapolated from a smearing of 0.1 eV to none. For those each structure was given any symmetry that it had within 0.1 Å, and stretched to those datasets' lattice, which was relaxed at 800 eV. r²SCAN+rVV10, PBEsol and RPBE gave single points at those structures on the coarse mesh, stretched to each one's own lattice (for r²SCAN+rVV10 only to first order, by the pressure), and take r²SCAN's correction for the mesh and its force constants. Each relaxed its own gases and elements.", "search": "Each potential relaxed the guest from starts all over the crystal and within 2.8 Å of each vacancy, and shook the lowest forms. Forms with a neighbour of another element in the vacancy, and the guest at that neighbour's site, were also sought. r²SCAN screened the unlike low ones by single points, and relaxed the likeliest. A lower form can be missed, and the guest meets no other defect or guest. Twenty random cases were searched again, harder and from another seed but with the same potentials. They gave no lower interstitial, and one trap that was 0.04 eV lower. ", "definitions": "A solution energy is that of putting one guest atom in the crystal, in the lowest form found, and is positive where that costs energy. It's static unless it has the zero-point energies, of the guest and the gas alone. At a vacancy the guest may take the empty site or lie beside it, and the removed atom joins its own pure element (face-centred cubic Al; hexagonal close-packed Os), so those energies are lower in a crystal that is poor in that element, and the sites are not for one equilibrium. A binding energy is that gained when an interstitial guest meets a vacancy that is already there. A solubility is the guests per host atom in equilibrium with 1 bar of each named gas, for an ideal gas and guests that don't meet. Above about −2 it only says how far the guest's activity must fall for the solution to be dilute, and any compound that the guest forms with the host would cap it. Values at a temperature count the guest's own harmonic vibrations and its equivalent places, but not the host's vibrations, expansion, melting or changes of phase, which can be worth a decade or two. A relaxation volume is the defect's swelling of the crystal at a fixed shape: the rise in the cell's pressure times its volume, over the bulk modulus for an even scaling of the perfect crystal. A free crystal's can differ much where the crystal is anisotropic or its atoms shift under pressure, and a small one even in sign. The strain energy is roughly what the even swelling would release, and hasn't been taken off.", "known_errors": "We found no sound measurement for this sort of guest and host, so these values are unchecked. In tests, a still finer mesh moved solution and binding energies by up to 0.07 eV (6%) in eight cases, harder datasets at 600 eV by up to 0.04 eV (1%) in six, and a self-consistent density moved five solution energies by up to 0.03 eV (1%). Seventeen metals' vacancies were within 3% of a second program's. The fine mesh's own correction can be 0.6 eV (20 to 60%), so the other methods, which borrow it, aren't wholly independent. The cell's size wasn't tested. Relaxation volumes come from the coarse mesh, and were up to 12% off for five interstitials, and probably about 20% for copper's vacancy, though one doubtful test gave 50%.", "doubts": ["Some of these results are doubtful; see the notes after them."], "host": {"name": "OsAl", "structure": "CsCl type", "space_group": "Pm-3m (221)", "r²SCAN lattice constants, Å": [2.998, 2.998, 2.998], "r²SCAN bulk modulus, under a uniform stretch with no relaxation, GPa": 260, "supercell": "108 sites, about 13 Å or more from their images", "formation energy, eV per atom": {"r²SCAN": -0.48, "r²SCAN+rVV10": -0.46, "PBEsol": -0.37, "RPBE": -0.39}, "r²SCAN mean Bader charges, e": {"Os": -2.2, "Al": 2.2}}, "forms": {"as an interstitial": {"solution energy, eV": {"from Ar gas": {"static": {"r²SCAN": 12.53, "r²SCAN+rVV10": 12.42, "PBEsol": 12.01, "RPBE": 12.38}, "with zero-point energies": {"r²SCAN": 12.58, "r²SCAN+rVV10": 12.47, "PBEsol": 12.06, "RPBE": 12.43}}}, "agreement": "r²SCAN, r²SCAN+rVV10, PBEsol and RPBE put the static solution energy from Ar gas from 12.01 to 12.53 eV, a spread of 4% of r²SCAN's value.", "log₁₀ of the solubility in this form": {"under Ar": {"100 °C": {"r²SCAN": -175.9, "r²SCAN+rVV10": -174.4, "PBEsol": -168.8, "RPBE": -173.8}, "400 °C": {"r²SCAN": -100.3, "r²SCAN+rVV10": -99.5, "PBEsol": -96.4, "RPBE": -99.1}, "800 °C": {"r²SCAN": -65.2, "r²SCAN+rVV10": -64.7, "PBEsol": -62.8, "RPBE": -64.5}}}, "r²SCAN's lowest form": {"form": "The guest lies 1.54 Å from the nearest site, which is one of Os. Sites with no atom of their own within 0.7 Å: Os (1.5 Å from the guest), Os (1.5 Å from the guest). An atom of Os (2.3 Å from the guest) lies off the sites, or shares one. An atom of Os (2.3 Å from the guest) lies off the sites, or shares one.", "guest's nearest atoms' distances, Å": {"Al": [2.25, 2.26, 2.62, 2.62], "Os": [2.26, 2.26]}, "guest's Bader charge, e": -0.49, "guest's Bader volume, Å³": 13.2, "quanta of the guest's vibrations, meV": [29, 30, 51], "relaxation volume, Å³": 28.1, "strain energy of the fixed cell, eV": 0.44, "atoms around the guest (x y z from it, Å)": "Al -1.79 -1.37 0.00; Al 1.79 -1.37 0.00; Os 0.00 0.50 2.21; Os 0.00 0.50 -2.21; Al 1.64 2.04 0.00; Al -1.64 2.04 0.00; Os 0.00 -2.61 -1.53; Os 0.00 -2.61 1.53; Os -2.92 0.39 -1.53; Os -2.92 0.39 1.53; Os 2.92 0.39 -1.53; Os 2.92 0.39 1.53"}}, "at the Al vacancy": {"lone vacancy's formation energy, eV": {"r²SCAN": 3.21, "r²SCAN+rVV10": 3.31, "PBEsol": 3.08, "RPBE": 2.86}, "solution energy, with the making of the vacancy, eV": {"from Ar gas": {"static": {"r²SCAN": 9.44, "r²SCAN+rVV10": 9.32, "PBEsol": 8.86, "RPBE": 9.28}, "with zero-point energies": {"r²SCAN": 9.48, "r²SCAN+rVV10": 9.35, "PBEsol": 8.9, "RPBE": 9.32}}}, "binding energy, eV": {"static": {"r²SCAN": 6.3, "r²SCAN+rVV10": 6.41, "PBEsol": 6.22, "RPBE": 5.95}, "with zero-point energies": {"r²SCAN": 6.31, "r²SCAN+rVV10": 6.42, "PBEsol": 6.24, "RPBE": 5.96}}, "agreement": "r²SCAN, r²SCAN+rVV10, PBEsol and RPBE put the static binding energy from 5.95 to 6.41 eV, a spread of 7% of r²SCAN's value.", "log₁₀ of the vacancies per host atom that would trap half of the guests": {"100 °C": {"r²SCAN": -84.7, "r²SCAN+rVV10": -86.2, "PBEsol": -83.7, "RPBE": -80.0}, "400 °C": {"r²SCAN": -46.8, "r²SCAN+rVV10": -47.6, "PBEsol": -46.2, "RPBE": -44.2}, "800 °C": {"r²SCAN": -29.2, "r²SCAN+rVV10": -29.7, "PBEsol": -28.8, "RPBE": -27.6}}, "the lone vacancy, in r²SCAN": "Its lowest form found isn't the plain one. Site with no atom of its own within 0.7 Å: Os (2.6 Å from the emptied site). An atom of Os (0.3 Å from the emptied site) stands on a site of Al.", "in r²SCAN": {"form": "The guest is on a site of Os, 0.46 Å from its centre. An atom of Os (2.9 Å from the guest) stands on a site of Al.", "guest's nearest atoms' distances, Å": {"Al": [2.45, 2.7, 2.7, 2.7, 2.91, 2.91, 2.91], "Os": [2.83, 2.83, 2.83, 2.85]}, "guest's Bader charge, e": -0.3, "guest's Bader volume, Å³": 14.9, "quanta of the guest's vibrations, meV": [24, 24, 29], "relaxation volume, Å³": 12.5, "strain energy of the fixed cell, eV": 0.09, "atoms around the guest (x y z from it, Å)": "Al 1.41 1.41 -1.41; Al -1.91 1.35 -1.35; Al 1.35 1.35 1.91; Al 1.35 -1.91 -1.35; Os -0.25 -0.25 -2.81; Os 2.81 -0.25 0.25; Os -0.25 2.81 0.25; Os -1.65 -1.65 1.65; Al -1.85 -1.85 -1.28; Al 1.28 -1.85 1.85; Al -1.85 1.28 1.85; Os -0.29 -3.27 0.29; Os -3.27 -0.29 0.29; Os -0.29 -0.29 3.27"}}, "at the Os vacancy": {"lone vacancy's formation energy, eV": {"r²SCAN": 1.54, "r²SCAN+rVV10": 1.63, "PBEsol": 1.43, "RPBE": 1.3}, "solution energy, with the making of the vacancy, eV": {"from Ar gas": {"static": {"r²SCAN": 7.51, "r²SCAN+rVV10": 7.39, "PBEsol": 6.98, "RPBE": 7.42}, "with zero-point energies": {"r²SCAN": 7.54, "r²SCAN+rVV10": 7.42, "PBEsol": 7.01, "RPBE": 7.45}}}, "binding energy, eV": {"static": {"r²SCAN": 6.56, "r²SCAN+rVV10": 6.66, "PBEsol": 6.46, "RPBE": 6.26}, "with zero-point energies": {"r²SCAN": 6.58, "r²SCAN+rVV10": 6.68, "PBEsol": 6.48, "RPBE": 6.28}}, "agreement": "r²SCAN, r²SCAN+rVV10, PBEsol and RPBE put the static binding energy from 6.26 to 6.66 eV, a spread of 6% of r²SCAN's value.", "log₁₀ of the vacancies per host atom that would trap half of the guests": {"100 °C": {"r²SCAN": -88.5, "r²SCAN+rVV10": -89.9, "PBEsol": -87.2, "RPBE": -84.5}, "400 °C": {"r²SCAN": -49.0, "r²SCAN+rVV10": -49.8, "PBEsol": -48.3, "RPBE": -46.8}, "800 °C": {"r²SCAN": -30.7, "r²SCAN+rVV10": -31.2, "PBEsol": -30.2, "RPBE": -29.3}}, "in r²SCAN": {"form": "The guest is on a site of Os, 0.0 Å from its centre.", "guest's nearest atoms' distances, Å": {"Al": [2.77, 2.77, 2.77, 2.77, 2.77, 2.77, 2.77, 2.77], "Os": [3.06, 3.06, 3.06, 3.06, 3.06, 3.06]}, "guest's Bader charge, e": -0.28, "guest's Bader volume, Å³": 15.5, "quanta of the guest's vibrations, meV": [21, 21, 21], "relaxation volume, Å³": 11.7, "strain energy of the fixed cell, eV": 0.08, "atoms around the guest (x y z from it, Å)": "Al -1.60 1.60 1.60; Al 1.60 -1.60 1.60; Al -1.60 -1.60 -1.60; Al -1.60 -1.60 1.60; Al 1.60 1.60 -1.60; Al 1.60 1.60 1.60; Al -1.60 1.60 -1.60; Al 1.60 -1.60 -1.60; Os 0.00 0.00 3.06; Os -3.06 0.00 0.00; Os 0.00 -3.06 0.00; Os 0.00 3.06 0.00; Os 0.00 0.00 -3.06; Os 3.06 0.00 0.00"}}}, "notes_on_the_results": {"doubts": ["The fixed cell holds 0.44 eV of strain with the lowest interstitial, and in a larger one its energy would probably be lower by half of that or more."]}, "run_times": ["a perfect crystal, relaxed in r²SCAN in VASP, 4 runs (1 to 2 atoms): 27 to 137 s each on 32 vCPUs (AMD EPYC).", "a perfect crystal, relaxed in PBEsol in VASP, 3 runs (1 to 2 atoms): 27 to 79 s each on 32 vCPUs (AMD EPYC).", "a perfect crystal, relaxed in RPBE in VASP, 3 runs (1 to 2 atoms): 27 to 114 s each on 32 vCPUs (AMD EPYC, Intel Xeon).", "a perfect crystal, relaxed in r²SCAN+rVV10 in VASP, 3 runs (1 to 2 atoms): 52 to 134 s each on 32 vCPUs (AMD EPYC, Intel Xeon).", "a reference gas, relaxed in r²SCAN in VASP, with its vibrations (1 atoms): 55 s on 16 vCPUs (AMD EPYC).", "a reference gas, relaxed in PBEsol in VASP, with its vibrations (1 atoms): 25 s on 16 vCPUs (Intel Xeon).", "a reference gas, relaxed in RPBE in VASP, with its vibrations (1 atoms): 31 s on 16 vCPUs (AMD EPYC).", "a reference gas, relaxed in r²SCAN+rVV10 in VASP, with its vibrations (1 atoms): 80 s on 16 vCPUs (Intel Xeon).", "single points in r²SCAN and r²SCAN+rVV10 in VASP, with Bader charges by critic2, and r²SCAN's levels on the fine mesh, 7 runs (107 to 109 atoms): 2,158 to 3,506 s each on 32 vCPUs (AMD EPYC, Intel Xeon).", "a PBEsol single point in VASP, on the coarse mesh, 7 runs (107 to 109 atoms): 424 to 916 s each on 16 vCPUs (AMD EPYC, Intel Xeon).", "a RPBE single point in VASP, on the coarse mesh, 7 runs (107 to 109 atoms): 427 to 876 s each on 16 vCPUs (AMD EPYC, Intel Xeon).", "a search for forms and paths with the learned potential PET-MAD-S 1.6, which only proposes structures (109 atoms): 956 s on 8 vCPUs (Intel Xeon).", "a search for forms and paths with the learned potential PET-OMat-S 1.0, which only proposes structures (109 atoms): 430 s on 8 vCPUs (Intel Xeon).", "the choice of the next runs, with any further paths from the learned potential PET-MAD-S 1.6, 5 runs: 2 to 5 s each on 4 vCPUs (AMD EPYC).", "a r²SCAN single point in VASP, to screen a proposed structure, 16 runs (107 to 109 atoms): 420 to 1,091 s each on 16 vCPUs (AMD EPYC, Intel Xeon).", "a r²SCAN relaxation in VASP, with the guest's force constants, 4 runs (108 to 109 atoms): 1,294 to 4,208 s each on 32 vCPUs (AMD EPYC, Intel Xeon).", "a r²SCAN search for a saddle in VASP, with the guest's force constants and a descent to its ends, 2 runs (109 atoms): 2,106 to 2,417 s each on 32 vCPUs (AMD EPYC, Intel Xeon).", "a r²SCAN search for a saddle in VASP, from an elastic band, with the guest's force constants and a descent to its ends (109 atoms): 7,444 s on 32 vCPUs (AMD EPYC).", "PBEsol single points in VASP, with and without spin, 4 runs (108 to 109 atoms): 1,451 to 2,158 s each on 16 vCPUs (AMD EPYC, Intel Xeon).", "a search for single sites' forms with the learned potential PET-MAD-S 1.6, which only proposes structures, 2 runs (107 atoms): 229 to 394 s each on 4 vCPUs (AMD EPYC).", "a search for single sites' forms with the learned potential PET-OMat-S 1.0, which only proposes structures, 2 runs (107 atoms): 161 to 229 s each on 4 vCPUs (AMD EPYC).", "a r²SCAN relaxation in VASP, 2 runs (107 atoms): 870 to 976 s each on 32 vCPUs (AMD EPYC).", "a search for the guest's forms at a vacancy with the learned potential PET-MAD-S 1.6, which only proposes structures, 4 runs (108 atoms): 143 to 245 s each on 8 vCPUs (AMD EPYC, Intel Xeon).", "a search for the guest's forms at a vacancy with the learned potential PET-OMat-S 1.0, which only proposes structures, 2 runs (108 atoms): 132 to 157 s each on 8 vCPUs (AMD EPYC, Intel Xeon)."]}